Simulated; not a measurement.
{"formula": "RbBaPTe4", "space_group": "P2_1/m", "property": "orbital make-up of the electronic states", "method": {"name": "r²SCAN+rVV10, with Löwdin's projections of the states", "program": "our DFT code", "known_error": "In our tests on 61 crystals, our DFT code and VASP agreed within 0.05 eV on a centre and 1 point on a share nine times in ten, but another choice of orbitals often changes a share by 10 to 60% of itself, and typically moves a centre by 0.1 eV, or by 0.3 for an early metal's d and 0.7 for a metal's p."}, "notes": ["Our DFT code projects the states on free atoms' orbitals, made orthogonal by Löwdin's method, and our own script averages over energy, so counts and shares are approximate.", "A shell's centre is the mean energy of the middle 80% of its filled states, over all its element's atoms, and its marks are the means around their 10% and 90% points. Its count includes its share of the bonds, so a formally empty shell has one too.", "Energies are from the valence-band top, and states are counted down to −17 eV. A shell may have gaps between its marks, so its centre is a mean and needn't be a level. Weight in a distant band can pull a mark far out, and the centre too.", "The shares of the highest filled and the lowest empty state are means over any states that are degenerate with them. Those within 0.3 eV can differ, since a flatter band nearby can outweigh that state.", "The rest of the states lies in shells that aren't named, such as most elements' outer s, or in no orbital, as between the atoms. Most metals' empty p shells aren't projected on, so their neighbours' counts and shares take in part of that weight.", "The empty d shell of Ba is projected on for the shares, and not for the counts.", "The d shell of Ba is wide enough to take in part of the neighbours' states, so its weight in the filled states can be too high.", "These states are calculated without spin–orbit coupling, which would split Ba 5p, Rb 4p and Te 5p."], "caution": "The crystal's structure or ground state is in some doubt; see the notes after the results.", "structure": {"cell": {"a": 7.359, "b": 7.619, "c": 10.129, "beta": 108.8}, "sites": [["Rb", "2e", 0.1933, 0.25, 0.4122], ["Ba", "2e", 0.2915, 0.25, 0.9622], ["P", "2e", 0.6833, 0.25, 0.7841], ["Te", "2e", 0.843, 0.25, 0.0396], ["Te", "2e", 0.9103, 0.25, 0.6543], ["Te", "4f", 0.4736, -0.0076, 0.7293]], "relaxed_in": "r²SCAN+rVV10", "starting_structure": "a guess, made by putting other elements into a known structure and scaling its cell"}, "values": {"filled_shells": {"Rb 4p": {"electrons_per_atom": 6.0, "centre_eV": -11.3, "lower_mark_eV": -11.4, "upper_mark_eV": -10.9}, "Ba 5p": {"electrons_per_atom": 6.0, "centre_eV": -13.12, "lower_mark_eV": -13.3, "upper_mark_eV": -12.8}, "P 3p": {"electrons_per_atom": 3.2, "centre_eV": -5.67, "lower_mark_eV": -10.8, "upper_mark_eV": -3.9}, "Te 5s": {"electrons_per_atom": 1.9, "centre_eV": -10.36, "lower_mark_eV": -12.6, "upper_mark_eV": -6.6}, "Te 5p": {"electrons_per_atom": 4.6, "centre_eV": -1.84, "lower_mark_eV": -4.9, "upper_mark_eV": -0.6}}, "shares_within_0.3_eV_of_the_valence_band_top_percent": {"Te 5p": 93, "Ba 5d": 3, "P 3p": 1, "the rest": 2}, "shares_within_0.3_eV_of_the_conduction_band_bottom_percent": {"Te 5p": 59, "Ba 5d": 5, "P 3p": 2, "Te 5s": 1, "the rest": 33}, "shares_of_the_highest_filled_state_percent": {"Te 5p": 96, "Ba 5d": 1, "P 3p": 1, "the rest": 2}, "shares_of_the_lowest_empty_state_percent": {"Te 5p": 59, "Ba 5d": 5, "Te 5s": 1, "P 3p": 1, "the rest": 35}}, "ground_state": {"method": "r²SCAN+rVV10", "program": "our DFT code", "energy_above_hull_meV_per_atom": 70, "magnetic_order": "none"}, "notes_on_the_results": {"notes": ["The highest energy at which Rb 4p holds most of the states is −11.16 eV, and the next band begins 0.20 eV above that. The highest energy at which Ba 5p holds most of the states is −12.96 eV, and the next band begins 1.40 eV above that.", "The remaining notes are on the crystal's structure and ground state.", "In r²SCAN+rVV10, a gap as narrow as this crystal's is often half the real one, or less."]}, "run_times": {"this_property": ["Our DFT code, r²SCAN+rVV10 single point with density of states, 2 runs (14 atoms, 60 k-points, 384-point k-mesh for the density of states): 68 to 80 s each on 16 vCPUs (Intel Xeon).", "Of these, the runs added for the analysis of the shells (methods run: r²SCAN+rVV10) used 21 vCPU-minutes.", "Of these, the runs added for the analysis of the band edges (methods run: r²SCAN+rVV10) used 18 vCPU-minutes.", "A calculation may also rest on runs that weren't added for it."]}}